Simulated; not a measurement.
{"formula": "Fr2NaAsO4", "space_group": "P2_1/m", "property": "band gap", "method": {"name": "HSE06, without phonons or spin–orbit coupling, but for the values that name the coupling", "program": "dft", "known_error": "In our tests on crystals other than halides to which it gave 4 to 6 eV, HSE06 missed 14 measured band gaps by 0.4 eV on average, nearly always too narrow, and 28 edges of absorption by as much, either way."}, "notes": ["The change that spin–orbit coupling makes to the gap is from HSE06 made self-consistent with it.", "Coordinates of k are in the reciprocal axes of the conventional cell.", "The remaining notes are on the crystal's structure and ground state.", "Nearly all the compounds of Fr from which the hull is built are copies of like elements' compounds, so a missing competing phase is likelier than usual."], "values": {"band_gap_eV": 5.09, "gap_type": "direct", "valence_top_at": "Γ", "conduction_bottom_at": "Γ", "least_direct_gap_eV": 5.09, "band_gap_with_spin_orbit_eV": 5.05, "least_direct_gap_with_spin_orbit_eV": 5.05}, "structure": {"cell": {"a": 6.126, "b": 6.232, "c": 8.494, "beta": 92.43}, "sites": [["Fr", "2e", 0.1657, 0.25, 0.1881], ["Fr", "2e", 0.7034, 0.25, 0.4936], ["Na", "2e", 0.6393, 0.25, 0.9778], ["As", "2e", 0.2127, 0.25, 0.7678], ["O", "2e", 0.2024, 0.25, 0.568], ["O", "2e", 0.9543, 0.25, 0.8341], ["O", "4f", 0.3516, 0.0308, 0.8382]], "relaxed_in": "r²SCAN", "starting_structure": "a guess, made by putting other elements into another crystal's structure, with its cell estimated from like compounds, by learned potentials and a fit to DFT's volumes"}, "ground_state": {"method": "r²SCAN", "program": "dft", "energy_above_hull_meV_per_atom": 0, "band_gap_eV": 4.14, "band_gap_with_spin_orbit_eV": 4.13, "magnetic_order": "none"}, "notes_on_the_results": {"notes": ["The valence bands are as high at the zone-boundary point k = (0, 0, 0.5), to within 0.01 eV."]}, "run_times": {"this_property": ["HSE06 single point with band energies (16 atoms, 18 k-points, bands at 7 k-points): 22 s on 32 vCPUs (Intel Xeon).", "HSE06 single point with band energies (16 atoms, 12 k-points, bands at 1 k-point): 10 s on 16 vCPUs (Intel Xeon).", "HSE06+SOC single point with band energies (16 atoms, 12 k-points, bands at 1 k-point): 7.9 min on 32 vCPUs (Intel Xeon).", "Together these used 4.5 vCPU-hours."]}}